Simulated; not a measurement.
{"formula": "Ra3Re2O9", "space_group": "R-3m", "property": "magnetic ground state among collinear orders", "method": {"name": "r²SCAN", "program": "dft", "known_error": "On oxides and halides that come out as metals without a U in our tests, it told rightly whether a magnet has a net moment or is an antiferromagnet in 25 of 44, and gave moments to 32 of 38 that have no magnetic order."}, "notes": ["The moments are spins alone, and a site's is that within a sphere whose radius is about 0.4 of its atom's shortest bond. That holds only a third to three quarters of a 4d or 5d ion's spin.", "A label such as O2 counts that element's sites, in the structure's order.", "The values with spin–orbit coupling rest on a further run, with no atom moved and the spins started along c. All the others leave it out.", "The polarisation is averaged over about 0.1 eV.", "Nearly all the compounds of Ra from which the hull is built are copies of like elements' compounds, so a missing competing phase is likelier than usual.", "Without a U, r²SCAN can turn an insulating oxide or halide with moments into a metal.", "The magnetic orders were compared without spin–orbit coupling, which is strong on Re, and can change which is lowest.", "r²SCAN can give a metal moments that are too large, or that the real one lacks, and can choose the wrong order."], "caution": "Some of these results are doubtful; see the notes after them.", "structure": {"cell": {"a": 5.819, "c": 21.243}, "sites": [["Ra", "3a", 0, 0, 0], ["Ra", "6c", 0, 0, 0.2119], ["Re", "6c", 0, 0, 0.3904], ["O", "9e", 0.5, 0, 0], ["O", "18h", 0.1545, 0.8455, 0.5645]], "relaxed_in": "r²SCAN", "starting_structure": "a guess, made by putting other elements into another crystal's structure, with its cell estimated from like compounds, by learned potentials and a fit to DFT's volumes"}, "values": {"magnetic_order": "ferromagnetic", "kind_of_order_is_decided_in_this_method": false, "net_moment_μB_per_formula_unit": 1.99, "magnetisation_T": 0.11, "site_moments_μB": {"Re": 0.38, "O2": 0.06}, "spin_polarisation_at_fermi_level_percent": 86, "with_spin_orbit": {"sizes_of_spin_moments_μB": {"Re": 0.31}, "net_spin_moment_μB_per_formula_unit": 1.63}, "without_it_on_the_same_k_points": {"sizes_of_spin_moments_μB": {"Re": 0.38}, "net_spin_moment_μB_per_formula_unit": 1.99}, "list_of_orders": [{"order": "spins opposed in none of the Re–Re pairs at 4.14 Å and all at 4.66 Å", "energy_meV_per_magnetic_atom": -0.1}, {"order": "parallel spins", "energy_meV_per_magnetic_atom": 0}, {"order": "spins opposed in 1/3 of the Re–Re pairs at 4.14 Å and half at 4.66 Å (0.3 μB on Re)", "energy_meV_per_magnetic_atom": 8.3}, {"order": "spins opposed in 1/3 of the Re–Re pairs at 4.14 Å and all at 4.66 Å (0.3 μB on Re)", "energy_meV_per_magnetic_atom": 14.0}]}, "ground_state": {"method": "r²SCAN", "program": "dft", "energy_above_hull_meV_per_atom": 0}, "notes_on_the_results": {"notes": ["By their coarse meshes of k-points, the list's energies can be several meV off.", "The magnetic order is undecided, since the lowest states are too close to rank with confidence. One of them has opposed spins and no net moment, and the values are for another. The pairs that O bridges at over 140° are Re–O–Re at 4.14 Å (180°).", "This is the lowest state found from ten collinear starts. The list's distances and energies, per Re, are from rougher runs with fewer k-points, on the structure relaxed from parallel spins. With the full k-points, and relaxed only where that promised a gain, the best other state lies 0.7 meV per Re higher. The list leaves out further states, from +14.1 up.", "The Re ions lie on a symmetry axis and, by a rough count from the net moment, may have their d level partly filled, and no run started from a Jahn–Teller distortion that alternates from ion to ion. So r²SCAN could have missed a gap that needs such a distortion, or an order of the orbitals or charges.", "The minority spin has a gap of 2.62 eV, with the Fermi level within 0.05 eV of its upper edge.", "Spin–orbit coupling takes the ground state's density of states at the Fermi level from 0.22 to 0.27 per eV per atom."]}}